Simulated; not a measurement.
{"formula": "Ba2Ca3Si4", "space_group": "C2/m", "property": "Bader charges", "method": {"name": "r²SCAN, with Bader's analysis of the density", "program": "our DFT code", "known_error": "In our tests on over 100 crystals, our DFT code's and VASP's mean charges of an element differed by 0.01 e in the median, and by about 0.3 e at most, in perchlorates, where our DFT code's match a calculation with all the electrons."}, "notes": ["Sites are numbered by element in the order of the structure's list, and are given only where an element's atoms differ by 0.05 e or more.", "A Bader charge is not an oxidation state: in a salt it's usually smaller, and in an alloy it also counts how the atoms share the space.", "Our own script averages the atoms' charges, and gives any maximum of the density on a bond between two like atoms of a non-metal or metalloid to those atoms.", "Electrons between the atoms, as in an electride, count as an atom's unless the density has a maximum there."], "caution": "The crystal's structure or ground state is in some doubt; see the notes after the results.", "structure": {"cell": {"a": 13.281, "b": 4.892, "c": 16.521, "beta": 96.33}, "sites": [["Ba", "4i", 0.0484, 0, 0.3664], ["Ba", "4i", 0.1257, 0, 0.0954], ["Ca", "4i", 0.1319, 0, 0.8581], ["Ca", "4i", 0.2276, 0, 0.5696], ["Ca", "4i", 0.3219, 0, 0.2915], ["Si", "4i", 0.3106, 0, 0.7563], ["Si", "4i", 0.4107, 0, 0.4675], ["Si", "4i", 0.4425, 0, 0.0531], ["Si", "4i", 0.4909, 0, 0.8029]], "relaxed_in": "r²SCAN", "starting_structure": "a guess, made by putting other elements into another crystal's structure, and relaxing or resizing it with learned potentials"}, "values": {"mean_charges_e": {"Ba": 1.15, "Ca": 1.28, "Si": -1.53}, "charges_of_unlike_sites_e": {"Ca1": 1.31, "Ca2": 1.25, "Ca3": 1.27, "Si1": -1.84, "Si2": -1.94, "Si3": -1.19, "Si4": -1.16}, "mean_basin_volumes_Å3": {"Ba": 31.1, "Ca": 16.6, "Si": 38.6}}, "ground_state": {"method": "r²SCAN", "program": "our DFT code", "energy_above_hull_meV_per_atom": 105, "magnetic_order": "ferromagnetic", "kind_of_order_is_decided_in_this_method": false}, "notes_on_the_results": {"notes": ["The remaining notes are on the crystal's structure and ground state.", "The magnetic order is undecided, since a rougher run with opposed spins, which are slight within the atomic spheres, ended near or below parallel spins and wasn't followed up. DFT often gives a metal weak moments that the real one lacks, so this one's may not be real."]}, "run_times": {"this_property": ["Our DFT code, r²SCAN single point with Bader charges (18 atoms, 200 k-points, spin-polarised): 1.8 min on 16 vCPUs (Intel Xeon)."]}}